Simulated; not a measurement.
{"property": "nucleation of a metal on a surface: a small cluster, flat against heaped", "metal": "Mn", "atoms": 6, "substrate": "bare GaAs(110)", "series": ["Mn clusters on bare GaAs(110), by the number of atoms", "Clusters of 6 atoms on bare GaAs(110), by the metal", "Clusters of 6 Mn atoms, by the substrate"], "slab": "The slab was cut from the bulk crystal, with 5 atomic layers and a bare, relaxed back. The lowest 2 are held. Its cell has 60 atoms.", "method": "Plane-wave PAW DFT, with a dipole correction, a 2×2 k-mesh shifted off Γ and 0.03 eV of Gaussian smearing, from which the energies are extrapolated to none. r²SCAN+rVV10 (cutoff 510 eV) chose the structures. PBEsol (420 eV) and rev-vdW-DF2 (420 eV) relaxed those again wherever they give a value, with no wider search. All are on r²SCAN+rVV10's lattice. HSE06+D3(BJ) (420 eV) gives single points on r²SCAN+rVV10's structures. In the DFT code each final energy had a search for lower electronic states with collinear spins, which doesn't try every magnetic order. There is no spin–orbit, zero-point or thermal term, and no vibrations were calculated. The free atom is in each method's lowest state, which needn't be the real atom's.", "search": "The learned potentials PET-MAD-S v1.6.0 and PET-OMat-S v1.0.0 (with D3) and a third one relaxed 570 random, grown and altered starts, and any that split or came within 4.3 Å of its periodic image was dropped. r²SCAN+rVV10 at 450 eV on a 1×1 k-mesh shifted off Γ began to relax 23 of their low structures, and went on with 7, of which 4 had the full settings. A potential also chose some of the relaxations' steps, but every structure here ends on DFT's own forces (at most 0.06 eV/Å, or 0.08 in the other relaxed methods).", "definitions": "A cluster is heaped if an atom sits on top of others, or stands over 1.2 Å above one and clearly further from the slab, so an upright one counts. Any other is called flat, and can be tilted, puckered or even three-dimensional. Either may be a saddle. One under which a bond of the slab has parted counts apart, as reacted. Reactions, alloying and defects weren't searched for. But for their difference, the energies are of the lower of flat and heaped, and a positive binding is a gain.", "known_errors": "This method missed our own marks against measurements. In r²SCAN+rVV10, dimers' binding on metals had a median error of 47% (0.09 eV; always guessing the measured median gives 34%), too strong in 6 of 14, with the right sign in 10 of 11 changes over 0.1 eV. Lone atoms' binding, nearly all on metals, had a median error of 26% (0.53 eV; always guessing the measured median gives 15%), too strong in 21 of 26, with the right sign in 48 of 62 changes over 0.1 eV. Whether the flat cluster of six is the lower gave the observed wetting in 50 of 59 pairs, and wrongly said 'wets' in 9 and 'does not wet' in 0, while guessing that metals alone are wetted gets 50. No nitride, silica or passivated face was among these. A search of twice the effort from another seed, on 25 random pairs of this sort, ended over 0.1 eV lower for 8 of 129 structures and as much higher for 1 (by at most 1.2 eV, or 11% of that one's binding against free atoms). It found 6 forms that the first hadn't, and missed 3. With a denser mesh (and a metal one layer thicker) or a wider sheet, the binding per atom of 12 clusters of four against free atoms moved by at most 0.09 eV (2%). Heaped less flat moved by at most 0.11 eV (10% of its mean size), but for one case whose new search missed the lowest heap, by 2.0 eV.", "doubts": ["Some of these results are doubtful; see the notes after them."], "note": "Its flat form's atoms differ in height by 1.0 Å, so that form isn't a level layer.", "energies_eV": {"heaped less flat, for the whole cluster (positive if flat is lower)": {"r²SCAN+rVV10": 0.15, "PBEsol": 0.23, "rev-vdW-DF2": 0.18, "HSE06+D3(BJ)": 0.09}, "binding per atom, against lone adatoms": {"r²SCAN+rVV10": 0.24, "PBEsol": 0.39, "rev-vdW-DF2": 0.37, "HSE06+D3(BJ)": 0.18}, "binding of the last atom, against a lone adatom": {"r²SCAN+rVV10": 0.34, "rev-vdW-DF2": 0.75}, "binding per atom, against free atoms": {"r²SCAN+rVV10": 2.57, "PBEsol": 2.98, "rev-vdW-DF2": 2.51, "HSE06+D3(BJ)": 2.27}, "binding against two clusters, of 4 and 2 atoms": {"r²SCAN+rVV10": 0.44, "rev-vdW-DF2": -0.06, "HSE06+D3(BJ)": 0.69}, "binding against two clusters, of 3 and 3 atoms": {"r²SCAN+rVV10": 0.38, "PBEsol": 0.14, "rev-vdW-DF2": 0.23}}, "agreement_on_the_sign": {"heaped less flat, for the whole cluster (positive if flat is lower)": "all 4 methods agree", "binding per atom, against lone adatoms": "all 4 methods agree"}, "changes_of_form": ["The methods' values for the flat cluster are of unlike magnetic states, whose atoms' moments sum to 25.3 μB in r²SCAN+rVV10, 15.1 μB in PBEsol, 15.3 μB in rev-vdW-DF2 and 0.1 μB in HSE06+D3(BJ)."], "reacted_over_the_lowest_intact_in_r²SCAN+rVV10_eV": -0.17, "structures_in_r²SCAN+rVV10": {"surface_cell_ang": [[11.98, 0.0], [0.0, 11.3]], "flat": {"shape": "three-dimensional", "raised_atoms": 0, "distances_between_neighbours_ang": [2.67, 2.68, 2.73, 2.76, 2.76, 2.97, 2.98, 3.14, 3.14], "each_atom's_nearest_in_the_slab_ang": ["Ga 2.57, As 2.61", "Ga 2.57, As 2.61", "Ga 2.69, As 2.87, As 2.87, As 3.06", "As 2.50, Ga 2.55", "As 2.50, Ga 2.55", "As 2.54, As 2.54, Ga 2.69"], "heights_over_the_clean_slab's_highest_atom_but_H_ang": [1.54, 1.54, 0.6, 0.56, 0.56, 0.96], "largest_move_of_a_slab_atom_but_H_ang": 1.19, "bader_charge_e": 2.91, "atoms'_Hirshfeld_moments_muB": [4.1, 4.1, 4.1, 4.4, 4.4, 4.4], "moment_of_the_cell_muB": 26.0, "highest_filled_and_lowest_empty_level_on_the_mesh_from_the_vacuum_eV": [-4.03, -3.44], "binding_within_the_cluster_lifted_off_and_frozen_eV": 5.53, "binding_of_that_frozen_cluster_to_the_slab_eV": 9.91, "distance_to_its_periodic_image_ang": 6.0, "atoms_from_its_middle_ang": ["Mn -1.37 0.56 0.58", "Mn 1.37 0.56 0.58", "Mn 0.00 -1.54 -0.36", "Mn -2.98 -1.46 -0.40", "Mn 2.97 -1.46 -0.40", "Mn 0.00 3.33 0.00"], "nearest_slab_atoms_ang": ["As 1.87 -3.58 -1.12", "As -1.87 -3.58 -1.12", "As -2.01 2.35 -1.21", "As 2.01 2.35 -1.21", "Ga 4.01 0.84 -0.79", "Ga -4.01 0.84 -0.78", "Ga 0.00 0.87 -1.57", "Ga 0.00 5.90 -0.80", "As -3.97 -0.66 -3.02", "As 3.97 -0.66 -3.02", "As 0.00 -0.80 -3.33", "Ga 2.03 -2.19 -3.24", "Ga -2.03 -2.19 -3.24"]}, "heaped": {"shape": "three-dimensional", "raised_atoms": 1, "distances_between_neighbours_ang": [2.61, 2.61, 2.62, 2.63, 2.73, 2.95, 2.96], "each_atom's_nearest_in_the_slab_ang": ["As 2.58, As 2.65, Ga 2.71", "As 2.58, As 2.65, Ga 2.71", "As 3.37", "Ga 2.68, Ga 2.69, As 2.85", "As 2.49, Ga 2.72, Ga 2.72, Ga 2.84", "As 2.44, Ga 2.62, Ga 2.62"], "heights_over_the_clean_slab's_highest_atom_but_H_ang": [1.04, 1.03, 3.07, 1.2, 0.35, 1.61], "largest_move_of_a_slab_atom_but_H_ang": 0.8, "bader_charge_e": 2.79, "atoms'_Hirshfeld_moments_muB": [4.5, 4.5, 4.8, -4.1, 4.4, -4.4], "moment_of_the_cell_muB": 10.0, "highest_filled_and_lowest_empty_level_on_the_mesh_from_the_vacuum_eV": [-4.18, -3.44], "binding_within_the_cluster_lifted_off_and_frozen_eV": 5.55, "binding_of_that_frozen_cluster_to_the_slab_eV": 9.74, "distance_to_its_periodic_image_ang": 4.9, "atoms_from_its_middle_ang": ["Mn 2.12 1.05 -0.35", "Mn -2.12 1.05 -0.35", "Mn 0.00 0.71 1.68", "Mn 0.00 2.56 -0.18", "Mn 0.00 -3.90 -1.03", "Mn 0.01 -1.48 0.23"], "nearest_slab_atoms_ang": ["As 0.00 0.11 -1.63", "As 0.00 -6.34 -1.51", "As -3.87 -0.48 -1.46", "As 3.87 -0.48 -1.46", "Ga 1.91 -2.02 -1.49", "Ga -1.91 -2.01 -1.48", "Ga -2.14 3.51 -1.49", "Ga 2.14 3.51 -1.49", "Ga 0.00 -5.00 -3.65", "As -1.95 -3.45 -3.55", "As 1.95 -3.46 -3.55"]}, "reacted": {"shape": "three-dimensional", "distances_between_neighbours_ang": [2.58, 2.75, 2.75, 2.8, 2.81, 2.85, 3.03], "each_atom's_nearest_in_the_slab_ang": ["As 2.43, As 2.59, As 2.61, Ga 2.69, As 2.71, Ga 2.75", "As 2.45, As 2.51, Ga 2.62", "As 2.45, Ga 2.49, As 2.54, Ga 2.59, As 2.69, As 2.74", "Ga 2.31, As 2.40, As 2.47, Ga 2.56, Ga 2.59, As 2.59", "As 2.45, As 2.55, Ga 2.56", "As 2.52, As 2.53, Ga 2.65, As 2.72"], "heights_over_the_clean_slab's_highest_atom_but_H_ang": [-0.82, 1.92, -0.33, -0.48, 1.61, 0.34], "slab_bonds_parted": {"As–Ga": 4}, "largest_move_of_a_slab_atom_but_H_ang": 1.89, "bader_charge_e": 3.99, "atoms'_Hirshfeld_moments_muB": [3.9, 4.5, 3.8, -2.6, -3.8, 4.3], "moment_of_the_cell_muB": 12.0, "highest_filled_and_lowest_empty_level_on_the_mesh_from_the_vacuum_eV": [-4.34, -3.8], "distance_to_its_periodic_image_ang": 5.9, "atoms_from_its_middle_ang": ["Mn -2.13 0.57 -1.19", "Mn -0.30 0.00 1.55", "Mn 1.63 0.62 -0.71", "Mn -0.32 -1.46 -0.85", "Mn -2.75 1.20 1.24", "Mn 3.86 -0.93 -0.03"], "nearest_slab_atoms_ang": ["Ga -0.32 -3.73 -1.26", "As -0.07 0.32 -2.44", "As -2.36 -1.16 0.72", "As 1.54 -1.44 0.78", "Ga 3.84 1.71 -0.35", "As 5.59 -2.74 -0.40", "As -2.47 3.14 -0.39", "Ga -4.58 1.47 -0.53", "Ga -2.40 -2.00 -2.23", "Ga 1.73 -2.05 -2.31", "Ga -0.29 2.17 0.08", "As -4.28 -0.04 -2.55", "As 1.85 3.27 -0.30", "As 3.49 -0.08 -2.59", "Ga 3.54 -3.62 -1.44", "Ga 5.61 -1.38 -2.55"]}}, "states_in_HSE06+D3(BJ)": {"flat": {"moment_of_the_cell_muB": 0.0, "highest_filled_and_lowest_empty_level_on_the_mesh_from_the_vacuum_eV": [-4.13, -3.37]}, "heaped": {"moment_of_the_cell_muB": 10.0, "highest_filled_and_lowest_empty_level_on_the_mesh_from_the_vacuum_eV": [-4.14, -3.0]}, "clean slab": {"band_edges_from_the_vacuum_on_a_2x2_mesh_through_Gamma_eV": [-5.33, -4.0]}, "D3's_part_of_heaped_less_flat_which_can_jump_with_coordination_eV": 0.24}, "lone_adatom": {"binding_against_the_free_atom_eV": {"r²SCAN+rVV10": 2.33, "PBEsol": 2.59, "rev-vdW-DF2": 2.15, "HSE06+D3(BJ)": 2.09}, "in_r²SCAN+rVV10": {"each_atom's_nearest_in_the_slab_ang": ["Ga 2.51, As 2.68, As 2.68"], "heights_over_the_clean_slab's_highest_atom_but_H_ang": [0.55], "largest_move_of_a_slab_atom_but_H_ang": 0.72, "bader_charge_e": 0.76, "atoms'_Hirshfeld_moments_muB": [4.7], "moment_of_the_cell_muB": 5.0, "highest_filled_and_lowest_empty_level_on_the_mesh_from_the_vacuum_eV": [-4.83, -3.7]}}, "free_atom's_unpaired_electrons": {"r²SCAN+rVV10": 5.0, "PBEsol": 5.0, "rev-vdW-DF2": 5.0, "HSE06+D3(BJ)": 5.0}, "clean_slab_in_r²SCAN+rVV10": {"band_edges_from_the_vacuum_on_a_2x2_mesh_through_Gamma_eV": [-5.17, -4.16]}, "other_runs": "Those of the lone adatom, the clean slab and the other references are in this pair's record of two atoms, and each smaller cluster's in its own.", "notes_on_the_results": {"doubts": ["The lowest clusters of 2 and 4 lie at another depth than this size's, by over 1.5 Å. So a binding that counts from such a one includes a change of place, and can be large and of either sign.", "With 5 and 6 Mn a learned potential gave a lower structure that came too near its periodic image, such as an endless chain, so a larger cell may hold a lower and longer shape.", "With 3, 4 and 6 Mn a reacted structure lies lower in r²SCAN+rVV10, so the intact ones that the energies use are only metastable.", "The program questioned the state or energy of the heaped cluster in HSE06+D3(BJ) (dispersion_reference_change)."]}, "run_times": ["relaxations with a learned potential, and not DFT, 5 runs (66 atoms): 1 to 31 s each on one shared H100.", "search for a cluster's structures on the learned potential PET-MAD-S v1.6.0 (66 atoms): 929 s on 8 vCPUs (AMD EPYC).", "search for a cluster's structures on the learned potential PET-OMat-S v1.0.0 (66 atoms): 719 s on 8 vCPUs (AMD EPYC).", "r²SCAN+rVV10 points of a first look at a cluster, in the DFT code, 11 runs (66 atoms): 160 to 610 s each on 8 vCPUs (AMD EPYC, Intel Xeon).", "r²SCAN+rVV10 points of a first look at a cluster (first steps chosen on PET-MAD-S v1.6.0, corrected to them), in the DFT code, 5 runs (66 atoms): 317 to 882 s each on 8 vCPUs (AMD EPYC, Intel Xeon).", "r²SCAN+rVV10 points of a first look at a cluster (first steps chosen on PET-OMat-S v1.0.0, corrected to them), in the DFT code, 7 runs (66 atoms): 204 to 581 s each on 8 vCPUs (AMD EPYC, Intel Xeon).", "r²SCAN+rVV10 points that relax a cluster (first steps chosen on PET-OMat-S v1.0.0, corrected to them), in the DFT code, 2 runs (66 atoms): 121 to 215 s each on 8 vCPUs (AMD EPYC, Intel Xeon).", "r²SCAN+rVV10 points that relax a cluster, in the DFT code, 5 runs (66 atoms): 154 to 523 s each on 8 vCPUs (AMD EPYC, Intel Xeon).", "r²SCAN+rVV10 points that relax a cluster, with the search for lower states (first steps chosen on PET-OMat-S v1.0.0, corrected to them), in the DFT code, 2 runs (66 atoms): 941 to 3,284 s each on 16 vCPUs (AMD EPYC, Intel Xeon).", "r²SCAN+rVV10 points that relax a cluster, with the search for lower states, in the DFT code, 2 runs (66 atoms): 912 to 1,453 s each on 16 vCPUs (Intel Xeon).", "PBEsol points that relax a cluster, with the search for lower states (first steps chosen on PET-OMat-S v1.0.0, corrected to them), in the DFT code (66 atoms): 1,010 s on 16 vCPUs (AMD EPYC).", "rev-vdW-DF2 points that relax a cluster, with the search for lower states (first steps chosen on PET-OMat-S v1.0.0, corrected to them), in the DFT code (66 atoms): 1,736 s on 16 vCPUs (Intel Xeon).", "HSE06+D3(BJ) single point of a cluster on its slab, with the search for lower states, in the DFT code, 2 runs (66 atoms): 3,517 to 4,494 s each on 32 vCPUs (AMD EPYC, AMD EPYC 9755).", "r²SCAN+rVV10 single points of a cluster lifted off its slab, with the search for lower states, in the DFT code, 2 runs (6 atoms): 378 to 1,596 s each on 8 vCPUs (AMD EPYC 9755, Intel Xeon).", "PBEsol points that relax a cluster, with the search for lower states, in the DFT code (66 atoms): 1,837 s on 16 vCPUs (Intel Xeon).", "rev-vdW-DF2 points that relax a cluster, with the search for lower states, in the DFT code (66 atoms): 670 s on 16 vCPUs (AMD EPYC)."]}